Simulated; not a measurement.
{"material": "R-3c AlF₃(10-14) on I-42d CuAlTe₂(110)", "family": "junctions of semiconductors and insulators", "design": {"substrate": "CuAlTe2", "film": "AlF3", "fit": 1}, "method": "One abrupt interface between two stoichiometric slabs in vacuum, at 0 K, with the film strained to the substrate. Indices are on the axes of each space group's standard setting. Each crystal was relaxed beforehand in r²SCAN+rVV10 in VASP. The learned potential PET-MAD ranked its faces and endings, and with D3 chose the arrangement, and but for magnetic metals and some other magnets set the film's thinning and inner displacements and each slab's far face, which DFT holds as they are. r²SCAN+rVV10 in our DFT code (PAW, 480 eV, dipole correction) relaxed up to 6 Å on each side of the interface, and the same atoms of each slab alone, for up to three pairs of endings. The values are those of the pair with the highest work of separation less the cost of its two cuts, which is the potential's less what the bare slabs gain in DFT. Band edges are those of the unstrained bulk crystals in HSE06, plus any spin–orbit shift from r²SCAN in VASP, lined up by the atoms' potentials in each slab's middle, and followed to the interface along any field there.", "check_against_measurements": {"summary": "The valence offsets were compared with published measurements on 103 pairs, whatever face was measured, and the conduction offsets on 40, many of them derived from measured gaps. They were 0.91 and 0.93 eV off (root mean square). Half of the valence offsets were within 0.38 eV, but 19 missed by over 1 eV, and the worst by 3.9 eV. Sorted afterwards, those with a face that is said to be made neutral by a partly filled plane, or with a warning of a field, did no better than predicting no change, and those with a gap of over 6 eV were about 1.2 eV off. The work and the dipole are unchecked. About a fifth of the library was added after this comparison: most of its magnets, ordered alloys and semimetals, every crystal of over 24 atoms, and those with Pr, Nd or a noble gas.", "properties": {"valence offset": {"bar": "missed, with a mean error in a change of 0.92 eV, against a bar of 0.35 and 1.76 for predicting no change", "least_change_taken_as_resolved": "0.95 eV"}, "conduction offset": {"bar": "missed, with a mean error in a change of 0.70 eV, against a bar of 0.35 and 1.42 for predicting no change", "least_change_taken_as_resolved": "0.95 eV"}}}, "known_limit": "Our DFT code often warns that a k-mesh, which is shifted off Γ, lacks the crystal's symmetry. For 107 bulk crystals with that warning, the HSE06 gaps were within 0.1 eV of VASP's. Its effect on the slabs is untested.", "warnings": ["Nothing tests how far the two crystals would react in time, or whether this interface could be grown. Other faces, endings or oxygen contents can give very different values."], "caution": "Some of these results are doubtful; see the notes after them.", "substrate": {"formula": "CuAlTe2", "space_group": "I-42d", "lattice_lengths_A": [6.017, 6.017, 11.96], "face": "(110)", "cells_in_the_ending": 1, "outer_planes_before_relaxing": "CuAlTe₂, CuAlTe₂ at 2.2 Å", "on_the_relaxed_bare_face": "each element's outermost atom lies at a depth of 0.0 Å for Te, 1.0 Å for Cu and 1.1 Å for Al", "hse06_gap_eV": 2.11, "r2scan_rvv10_gap_without_spin_orbit_coupling_eV": 1.69, "spin_orbit_coupling_included": true, "bare_ionisation_energy_eV": 5.32, "bare_electron_affinity_eV": 3.21}, "film": {"formula": "AlF3", "space_group": "R-3c", "lattice_lengths_A": [4.795, 4.795, 12.48], "face": "(10-14)", "cells_in_the_ending": 1, "outer_planes_before_relaxing": "F₂, Al₂F₂ at 1.0 Å, F₂ at 2.0 Å, F₂ at 2.5 Å", "on_the_relaxed_bare_face": "each element's outermost atom lies at a depth of 0.0 Å for F and 1.5 Å for Al", "note": "The lattice lengths are the unstrained crystal's, and the bare levels the strained film's.", "hse06_gap_eV": 10.75, "r2scan_rvv10_gap_without_spin_orbit_coupling_eV": 9.22, "spin_orbit_coupling_included": false, "bare_ionisation_energy_eV": 14.32, "bare_electron_affinity_eV": 3.57}, "fit": "3 cells of AlF₃(10-14) on 2 of CuAlTe₂(110), with [3-2-1-1] along [1-10], in 101.8 Å² and 264 atoms; the film is strained by +2.1% and +0.1% in the plane and −0.8% along its normal", "values": {"valence_offset_eV": -7.42, "conduction_offset_eV": 1.21, "work_of_separation_J_per_m2": 0.65, "shortest_distance_across_A": 1.83, "interface_dipole_eV": 1.58, "alignment": "straddling (type I), with the lower conduction edge in CuAlTe₂ and the higher valence edge in CuAlTe₂"}, "standard_errors": {"valence_offset_eV": 0.01, "conduction_offset_eV": 0.01, "interface_dipole_eV": 0.01}, "definitions": {"valence_offset_eV": "The film's valence edge less the substrate's.", "conduction_offset_eV": "The film's conduction edge less the substrate's.", "work_of_separation_J_per_m2": "The energy to part the interface into two relaxed slabs, with the film still strained.", "shortest_distance_across_A": "The shortest distance between an atom of the substrate and one of the film.", "interface_dipole_eV": "How far joining raises the film's levels against the substrate's, from where a common vacuum level puts them.", "standard_errors": "Rough allowances for tied endings, a field in a slab, charge in r²SCAN's bands or a semimetal's gap on the k-mesh. They aren't statistical, and leave out the method's own error."}, "search": ["the learned potential PET-MAD, with D3's dispersion, relaxed 96 placings of 3 pairs of endings, and has a work of separation of 0.69 J/m² for this one", "CuAlTe₂ ends, before relaxing and in one cell of its face, in CuAlTe₂, CuAlTe₂ at 2.2 Å", "AlF₃ ends, before relaxing and in one cell of its face, in F₂, Al₂F₂ at 1.0 Å, F₂ at 2.0 Å, F₂ at 2.5 Å"], "other_endings": ["in the same DFT with AlF₃ ending in F, F at 0.5 Å, Al₂F₂ at 1.5 Å, F₂ at 2.5 Å (the cut goes through a plane of F₂, and leaves it partly filled, with F), which ranks 0.01 J/m² behind: valence offset −7.40 eV, conduction offset +1.23 eV, dipole +1.55 eV and work of separation 0.65 J/m², with a bare ionisation energy of 14.27 eV for AlF₃ and F–Al nearest across (its joined cell's furthest atom, of F, moved 3.05 Å; less sure, for a rearranged joined cell and a rearranged bare slab)", "in the same DFT with AlF₃ ending in F₂, Al₂F₂ at 1.5 Å, F₂ at 2.5 Å, F₂ at 3.0 Å, which ranks 0.17 J/m² behind: valence offset −7.22 eV, conduction offset +1.41 eV, dipole +1.74 eV and work of separation 0.48 J/m², with a bare ionisation energy of 14.28 eV for AlF₃ and F–Al nearest across (its joined cell's furthest atom, of F, moved 2.01 Å; less sure, for a rearranged joined cell and a rearranged bare slab)", "another pair of endings ties with the first, in this ranking or in the potential's alone, so its values could have come first"], "bonding": "shortest distance across 1.83 Å (F–Al, the film's atom first); contacts within 1.17 times their covalent radii and 0.7 Å of both atoms' shortest: F–Al 2.9 per nm² at 1.83–1.89 Å, F–Cu 1.0 per nm² at 2.20 Å, Al–Te 2.0 per nm² at 2.71–2.83 Å", "structure": {"cell_A": [[4.933, 6.934, 0.0], [-9.745, 6.934, 0.0], [0.0, 0.0, 53.76]], "symbols": "Te Cu Al Te Te Cu Al Te Te Cu Al Te Te Cu Al Te Te Cu Al Te Te Cu Al Te Te Cu Al Te Te Cu Al Te Te Cu Al Te Te Cu Al Te Te Cu Al Te Te Cu Al Te Te Cu Al Te Te Cu Al Te Te Cu Al Te Te Cu Al Te Te Cu Al Te Te Cu Al Te F F Al Al F F F F F F Al Al F F F F F F Al Al F F F F F F Al Al F F F F F F Al Al F F F F F F Al Al F F F F F F Al Al F F F F F F Al Al F F F F F F Al Al F F F F F F Al Al F F F F F F Al Al F F F F F F Al Al F F F F F F Al Al F F F F F F Al Al F F F F F F Al Al F F F F F F Al Al F F F F F F Al Al F F F F F F Al Al F F F F F F Al Al F F F F F F Al Al F F F F F F Al Al F F F F F F Al Al F F F F F F Al Al F F F F F F Al Al F F F F", "substrate_atoms": 72, "positions_from_the_learned_potential_A": [[2.34, 6.09, 7.8], [-2.81, 7.24, 8.5], [1.87, 3.65, 8.59], [-0.09, 2.57, 7.46], [-1.19, 6.0, 9.97], [-0.84, 3.4, 9.75], [1.24, 7.01, 9.96], [-5.91, 9.62, 9.99], [0.06, 2.6, 12.05], [-7.25, 10.41, 12.03], [-2.42, 6.9, 12.09], [2.44, 6.05, 12.12], [-6.08, 9.5, 14.17], [1.26, 6.93, 14.21], [-1.2, 3.47, 14.21], [-1.17, 6.1, 14.25], [2.5, 6.1, 16.3], [-2.41, 6.93, 16.34], [-7.28, 10.4, 16.34], [-0.01, 2.57, 16.37], [-1.21, 6.04, 18.42], [-1.2, 3.47, 18.46], [1.26, 6.93, 18.46], [-6.04, 9.56, 18.5], [0.06, 2.58, 20.54], [-7.25, 10.36, 20.64], [-2.44, 6.97, 20.55], [2.47, 6.01, 20.61], [-6.17, 9.54, 22.8], [1.24, 6.97, 22.66], [-1.14, 3.45, 22.71], [-1.14, 6.05, 22.6], [2.5, 6.32, 24.75], [-0.22, 0.44, 24.3], [2.53, 3.68, 25.1], [-0.03, 2.88, 25.0], [-5.0, 6.09, 7.8], [-0.4, 0.31, 8.5], [-0.53, 10.58, 8.59], [-2.5, 9.5, 7.46], [-3.59, 12.93, 9.97], [-3.25, 10.33, 9.75], [-6.09, 7.01, 9.96], [-3.5, 2.68, 9.99], [-2.35, 9.53, 12.05], [-4.85, 3.47, 12.03], [-4.82, 13.83, 12.09], [-4.9, 6.05, 12.12], [1.26, 9.5, 14.17], [-6.08, 6.93, 14.21], [-3.61, 10.4, 14.21], [-8.51, 6.1, 14.25], [-4.84, 6.1, 16.3], [-9.75, 6.93, 16.34], [0.06, 10.4, 16.34], [-2.41, 9.5, 16.37], [-3.62, 12.97, 18.42], [-3.61, 10.4, 18.46], [-6.08, 6.93, 18.46], [-3.63, 2.63, 18.5], [-2.42, 9.59, 20.59], [-4.93, 3.52, 20.55], [-4.79, 13.83, 20.61], [-4.9, 6.09, 20.66], [-3.62, 2.59, 22.56], [-5.98, 6.95, 22.87], [-3.71, 10.38, 22.79], [-8.43, 6.09, 22.72], [-5.1, 5.95, 25.13], [-2.84, 6.62, 24.35], [-0.11, 10.38, 24.54], [-2.39, 9.15, 24.71], [-1.08, 8.24, 46.3], [-3.9, 5.95, 46.3], [-4.28, 6.44, 44.77], [-1.03, 7.63, 44.78], [-2.82, 7.49, 44.63], [0.77, 7.75, 44.66], [-0.89, 6.06, 43.92], [-5.17, 7.75, 43.92], [-3.67, 5.56, 43.36], [-1.08, 8.69, 43.35], [-1.96, 9.89, 42.37], [-5.22, 8.7, 42.37], [1.13, 6.29, 42.34], [-3.43, 8.85, 42.36], [-5.1, 7.19, 41.4], [-1.22, 6.52, 41.41], [-1.4, 9.04, 40.88], [-3.7, 5.11, 40.89], [-4.55, 6.36, 39.89], [-1.28, 7.52, 39.89], [-3.07, 7.39, 39.88], [0.51, 7.65, 39.9], [-1.17, 6.02, 38.9], [-5.41, 7.61, 38.9], [-3.99, 5.51, 38.41], [-1.36, 8.53, 38.41], [-2.21, 9.78, 37.42], [-5.48, 8.63, 37.42], [0.86, 6.18, 37.41], [-3.69, 8.76, 37.42], [-5.38, 7.12, 36.42], [-1.47, 6.4, 36.42], [-1.66, 8.93, 35.93], [-3.96, 5.02, 35.93], [-4.82, 6.27, 34.94], [-1.55, 7.42, 34.94], [-3.34, 7.29, 34.93], [0.24, 7.55, 34.95], [-1.44, 5.92, 33.95], [-5.68, 7.51, 33.95], [-4.26, 5.41, 33.46], [-1.63, 8.44, 33.46], [-2.48, 9.69, 32.47], [-5.75, 8.53, 32.47], [0.6, 6.09, 32.46], [-3.96, 8.66, 32.47], [0.9, 9.36, 31.37], [-1.7, 6.31, 31.39], [-1.92, 8.86, 30.95], [-4.19, 4.94, 30.97], [-5.07, 6.17, 30.01], [-1.83, 7.39, 29.93], [-3.62, 7.23, 29.95], [-0.04, 7.48, 29.89], [-1.75, 5.91, 28.87], [0.62, 9.66, 28.85], [-4.49, 5.33, 28.49], [-1.96, 8.4, 28.37], [-2.89, 9.76, 27.53], [-4.43, 3.87, 27.53], [0.42, 5.89, 27.44], [-4.25, 8.5, 27.43], [0.59, 9.72, 26.1], [-1.65, 5.88, 26.1], [-7.62, 5.93, 46.3], [-5.5, 10.58, 46.3], [-5.89, 11.06, 44.77], [-2.64, 12.26, 44.78], [-4.42, 12.11, 44.63], [-5.77, 5.44, 44.66], [-2.5, 10.69, 43.92], [2.97, 5.44, 43.92], [-5.28, 10.19, 43.36], [-7.61, 6.38, 43.35], [-8.5, 7.58, 42.37], [2.92, 6.39, 42.37], [-5.41, 3.98, 42.34], [-5.03, 13.47, 42.36], [3.04, 4.88, 41.4], [-2.82, 11.14, 41.41], [-7.94, 6.72, 40.88], [-5.3, 9.73, 40.89], [-6.15, 10.98, 39.89], [-2.88, 12.14, 39.89], [-4.68, 12.01, 39.88], [-6.02, 5.34, 39.9], [-2.78, 10.64, 38.9], [2.73, 5.29, 38.9], [-5.59, 10.13, 38.41], [-7.89, 6.22, 38.41], [-8.75, 7.47, 37.42], [2.66, 6.31, 37.42], [-0.74, 10.81, 37.41], [4.45, 6.45, 37.42], [2.76, 4.81, 36.42], [-3.07, 11.02, 36.42], [-8.2, 6.62, 35.93], [-5.56, 9.64, 35.93], [-6.42, 10.89, 34.94], [-3.15, 12.05, 34.94], [-4.94, 11.92, 34.93], [-6.29, 5.24, 34.95], [-3.05, 10.54, 33.95], [2.47, 5.2, 33.95], [-5.86, 10.04, 33.46], [-8.16, 6.13, 33.46], [-9.02, 7.37, 32.47], [2.39, 6.22, 32.47], [-1.01, 10.71, 32.46], [4.18, 6.35, 32.47], [-5.66, 7.05, 31.43], [-3.36, 10.95, 31.56], [-8.43, 6.53, 30.98], [-5.84, 9.55, 30.98], [-6.68, 10.83, 30.05], [-3.39, 11.92, 30.09], [-5.19, 11.85, 30.04], [-6.52, 5.12, 30.04], [-3.29, 10.38, 29.16], [-5.91, 7.34, 28.86], [-6.03, 10.01, 28.58], [-8.29, 5.95, 28.58], [-9.13, 7.08, 27.58], [-6.0, 8.59, 27.59], [-1.29, 10.68, 27.5], [4.0, 6.21, 27.59], [-6.19, 9.3, 25.97], [-3.87, 10.93, 26.81], [0.53, 3.62, 46.3], [2.64, 8.26, 46.3], [2.26, 8.75, 44.77], [0.57, 3.01, 44.78], [-1.22, 2.87, 44.63], [-7.37, 10.06, 44.66], [0.71, 1.44, 43.92], [-3.57, 3.12, 43.92], [2.87, 7.88, 43.36], [0.53, 4.07, 43.35], [-0.36, 5.27, 42.37], [-3.62, 4.08, 42.37], [-7.01, 8.6, 42.34], [-1.82, 4.23, 42.36], [-3.5, 2.57, 41.4], [0.38, 1.9, 41.41], [0.2, 4.41, 40.88], [2.84, 7.42, 40.89], [1.99, 8.67, 39.89], [0.32, 2.9, 39.89], [-1.47, 2.77, 39.88], [2.12, 3.03, 39.9], [0.43, 1.39, 38.9], [-3.8, 2.98, 38.9], [2.55, 7.82, 38.41], [0.25, 3.91, 38.41], [-0.61, 5.16, 37.42], [-3.88, 4.0, 37.42], [-7.28, 8.5, 37.41], [-2.09, 4.14, 37.42], [1.16, 9.43, 36.42], [0.13, 1.78, 36.42], [-0.05, 4.31, 35.93], [2.58, 7.33, 35.93], [1.72, 8.58, 34.94], [0.06, 2.8, 34.94], [-1.74, 2.67, 34.93], [1.85, 2.93, 34.95], [0.16, 1.3, 33.95], [0.86, 9.82, 33.95], [2.28, 7.72, 33.46], [-0.02, 3.82, 33.46], [-0.88, 5.06, 32.47], [-4.15, 3.91, 32.47], [-7.55, 8.4, 32.46], [-2.36, 4.04, 32.47], [2.48, 4.69, 31.52], [-0.11, 1.64, 31.37], [-0.34, 4.19, 30.94], [2.3, 7.21, 30.94], [1.47, 8.44, 29.92], [-0.2, 2.71, 29.93], [-1.99, 2.53, 29.88], [1.59, 2.86, 29.91], [-0.09, 1.26, 28.78], [2.23, 5.16, 29.09], [2.02, 7.59, 28.36], [-0.34, 3.73, 28.4], [-1.15, 5.02, 27.47], [2.2, 5.99, 27.49], [-7.74, 8.28, 27.58], [-2.65, 4.0, 27.42], [2.3, 4.25, 26.85], [-8.74, 6.7, 26.0]], "relaxed_positions_A": [[2.34, 6.09, 7.8], [-2.81, 7.24, 8.5], [1.87, 3.65, 8.59], [-0.09, 2.57, 7.46], [-1.19, 6.0, 9.97], [-0.84, 3.4, 9.75], [1.24, 7.01, 9.96], [-5.91, 9.62, 9.99], [0.06, 2.6, 12.05], [-7.25, 10.41, 12.03], [-2.42, 6.9, 12.09], [2.44, 6.05, 12.12], [-6.08, 9.5, 14.17], [1.26, 6.93, 14.21], [-1.2, 3.47, 14.21], [-1.17, 6.1, 14.25], [2.5, 6.1, 16.3], [-2.41, 6.93, 16.34], [-7.28, 10.4, 16.34], [-0.01, 2.57, 16.37], [-1.21, 6.04, 18.42], [-1.2, 3.47, 18.46], [1.26, 6.93, 18.46], [-6.04, 9.56, 18.5], [0.06, 2.6, 20.54], [-7.26, 10.37, 20.63], [-2.43, 6.96, 20.55], [2.47, 6.01, 20.62], [-6.17, 9.54, 22.81], [1.2, 6.97, 22.63], [-1.14, 3.43, 22.72], [-1.17, 6.04, 22.65], [2.47, 6.34, 24.76], [-0.23, 0.43, 24.32], [2.53, 3.7, 25.1], [-0.03, 2.88, 25.05], [-5.0, 6.09, 7.8], [-0.4, 0.31, 8.5], [-0.53, 10.58, 8.59], [-2.5, 9.5, 7.46], [-3.59, 12.93, 9.97], [-3.25, 10.33, 9.75], [-6.09, 7.01, 9.96], [-3.5, 2.68, 9.99], [-2.35, 9.53, 12.05], [-4.85, 3.47, 12.03], [-4.82, 13.83, 12.09], [-4.9, 6.05, 12.12], [1.26, 9.5, 14.17], [-6.08, 6.93, 14.21], [-3.61, 10.4, 14.21], [-8.51, 6.1, 14.25], [-4.84, 6.1, 16.3], [-9.75, 6.93, 16.34], [0.06, 10.4, 16.34], [-2.41, 9.5, 16.37], [-3.62, 12.97, 18.42], [-3.61, 10.4, 18.46], [-6.08, 6.93, 18.46], [-3.63, 2.63, 18.5], [-2.41, 9.6, 20.6], [-4.93, 3.52, 20.53], [-4.79, 13.84, 20.6], [-4.9, 6.08, 20.67], [-3.63, 2.58, 22.54], [-5.98, 6.97, 22.85], [-3.72, 10.41, 22.79], [-8.43, 6.12, 22.74], [-5.1, 5.92, 25.2], [-2.87, 6.66, 24.37], [-0.09, 10.36, 24.52], [-2.39, 9.16, 24.75], [-1.08, 8.24, 46.27], [-3.9, 5.95, 46.26], [-4.28, 6.44, 44.74], [-1.03, 7.63, 44.74], [-2.82, 7.49, 44.59], [0.77, 7.75, 44.63], [-0.89, 6.06, 43.88], [-5.17, 7.75, 43.89], [-3.67, 5.56, 43.32], [-1.08, 8.7, 43.32], [-1.96, 9.89, 42.33], [-5.22, 8.7, 42.34], [1.13, 6.29, 42.3], [-3.42, 8.85, 42.32], [-5.1, 7.19, 41.37], [-1.22, 6.52, 41.37], [-1.4, 9.04, 40.84], [-3.69, 5.11, 40.85], [-4.54, 6.36, 39.86], [-1.28, 7.52, 39.86], [-3.07, 7.39, 39.85], [0.52, 7.65, 39.86], [-1.17, 6.02, 38.86], [-5.4, 7.61, 38.86], [-3.99, 5.51, 38.37], [-1.35, 8.53, 38.37], [-2.21, 9.78, 37.38], [-5.48, 8.63, 37.38], [0.87, 6.19, 37.37], [-3.69, 8.76, 37.39], [-5.38, 7.12, 36.39], [-1.47, 6.4, 36.39], [-1.66, 8.93, 35.9], [-3.96, 5.02, 35.9], [-4.81, 6.27, 34.91], [-1.55, 7.42, 34.91], [-3.34, 7.29, 34.9], [0.25, 7.55, 34.91], [-1.44, 5.92, 33.91], [-5.67, 7.51, 33.91], [-4.26, 5.41, 33.42], [-1.62, 8.44, 33.42], [-2.48, 9.69, 32.43], [-5.75, 8.53, 32.43], [0.6, 6.09, 32.42], [-3.96, 8.66, 32.44], [0.92, 9.37, 31.35], [-1.69, 6.31, 31.37], [-1.92, 8.85, 30.93], [-4.19, 4.97, 30.97], [-5.06, 6.18, 29.97], [-1.83, 7.39, 29.88], [-3.61, 7.23, 29.94], [-0.04, 7.5, 29.87], [-1.73, 5.9, 28.86], [0.66, 9.68, 28.8], [-4.48, 5.33, 28.5], [-1.96, 8.4, 28.36], [-2.89, 9.77, 27.46], [-4.44, 3.91, 27.46], [0.43, 5.86, 27.46], [-4.25, 8.5, 27.42], [0.58, 9.71, 26.09], [-1.65, 5.99, 26.15], [-7.61, 5.93, 46.27], [-5.5, 10.58, 46.26], [-5.88, 11.06, 44.74], [-2.63, 12.26, 44.74], [-4.42, 12.11, 44.59], [-5.77, 5.44, 44.63], [-2.5, 10.69, 43.88], [2.97, 5.44, 43.89], [-5.27, 10.19, 43.32], [-7.61, 6.38, 43.32], [-8.5, 7.58, 42.33], [2.92, 6.39, 42.34], [-5.41, 3.98, 42.3], [-5.03, 13.47, 42.32], [3.04, 4.88, 41.37], [-2.82, 11.14, 41.37], [-7.94, 6.72, 40.84], [-5.3, 9.73, 40.85], [-6.15, 10.98, 39.86], [-2.88, 12.14, 39.86], [-4.67, 12.01, 39.85], [-6.02, 5.34, 39.86], [-2.77, 10.64, 38.86], [2.74, 5.29, 38.86], [-5.59, 10.13, 38.37], [-7.89, 6.22, 38.37], [-8.75, 7.47, 37.38], [2.66, 6.32, 37.38], [-0.74, 10.81, 37.37], [4.45, 6.45, 37.39], [2.77, 4.81, 36.39], [-3.07, 11.03, 36.39], [-8.19, 6.62, 35.9], [-5.56, 9.64, 35.9], [-6.42, 10.89, 34.91], [-3.15, 12.05, 34.91], [-4.94, 11.92, 34.9], [-6.29, 5.24, 34.91], [-3.04, 10.54, 33.91], [2.47, 5.2, 33.91], [-5.86, 10.04, 33.42], [-8.16, 6.13, 33.42], [-9.02, 7.37, 32.43], [2.39, 6.22, 32.43], [-1.01, 10.71, 32.42], [4.18, 6.35, 32.44], [-5.65, 7.05, 31.42], [-3.35, 10.95, 31.53], [-8.43, 6.52, 30.97], [-5.84, 9.56, 30.97], [-6.67, 10.84, 30.01], [-3.38, 11.9, 30.04], [-5.17, 11.83, 30.02], [-6.51, 5.13, 30.04], [-3.27, 10.37, 29.15], [-5.9, 7.35, 28.85], [-6.03, 9.98, 28.56], [-8.29, 5.97, 28.57], [-9.13, 7.09, 27.55], [-5.99, 8.57, 27.55], [-1.3, 10.69, 27.53], [4.0, 6.23, 27.59], [-6.18, 9.31, 25.96], [-3.93, 10.96, 26.84], [0.53, 3.62, 46.27], [2.64, 8.27, 46.26], [2.26, 8.75, 44.74], [0.57, 3.01, 44.74], [-1.21, 2.87, 44.59], [-7.37, 10.06, 44.63], [0.71, 1.44, 43.88], [-3.57, 3.12, 43.89], [2.87, 7.88, 43.32], [0.53, 4.07, 43.32], [-0.36, 5.27, 42.33], [-3.61, 4.08, 42.34], [-7.01, 8.6, 42.3], [-1.82, 4.23, 42.32], [-3.5, 2.57, 41.37], [0.39, 1.9, 41.37], [0.21, 4.41, 40.84], [2.84, 7.42, 40.85], [1.99, 8.67, 39.86], [0.33, 2.9, 39.86], [-1.47, 2.77, 39.85], [2.12, 3.03, 39.86], [0.43, 1.39, 38.86], [-3.8, 2.98, 38.86], [2.55, 7.82, 38.37], [0.25, 3.91, 38.37], [-0.61, 5.16, 37.38], [-3.88, 4.0, 37.38], [-7.28, 8.5, 37.37], [-2.09, 4.14, 37.39], [1.16, 9.43, 36.39], [0.14, 1.78, 36.39], [-0.05, 4.31, 35.9], [2.58, 7.33, 35.9], [1.72, 8.58, 34.91], [0.06, 2.8, 34.91], [-1.73, 2.67, 34.9], [1.85, 2.93, 34.91], [0.16, 1.3, 33.91], [0.86, 9.82, 33.91], [2.28, 7.73, 33.42], [-0.02, 3.82, 33.42], [-0.88, 5.06, 32.43], [-4.15, 3.91, 32.43], [-7.54, 8.4, 32.42], [-2.36, 4.04, 32.44], [2.51, 4.69, 31.5], [-0.11, 1.65, 31.36], [-0.34, 4.18, 30.93], [2.29, 7.23, 30.92], [1.47, 8.45, 29.86], [-0.2, 2.71, 29.89], [-1.98, 2.52, 29.88], [1.58, 2.88, 29.91], [-0.07, 1.26, 28.79], [2.25, 5.17, 29.07], [2.03, 7.59, 28.35], [-0.36, 3.74, 28.42], [-1.14, 5.03, 27.43], [2.21, 5.98, 27.44], [-7.73, 8.26, 27.56], [-2.65, 4.03, 27.37], [2.33, 4.23, 26.87], [-8.73, 6.67, 25.99]], "largest_force_eV_per_A": 0.161}, "notes_on_the_results": {"warnings": ["The joined cell has rearranged, moving an atom of F in AlF₃ by 2.5 Å, and another search could end elsewhere."]}, "run_times": ["structure search with the learned potential PET-MAD and D3 (264 atoms): 2,075 s on 16 vCPUs (AMD EPYC).", "r²SCAN+rVV10 potentials and edges of a bulk crystal in our DFT code, 2 runs (8 atoms): 8 to 9 s each on 16 vCPUs (AMD EPYC).", "HSE06 band edges of a bulk crystal in our DFT code, 2 runs (8 atoms): 10 to 17 s each on 16 vCPUs (AMD EPYC, Intel Xeon).", "r²SCAN+rVV10 relaxation of a slab in our DFT code, 7 runs (72 to 264 atoms): 64 to 1,943 s each on 16 vCPUs (AMD EPYC, Intel Xeon).", "r²SCAN+rVV10 single point of a slab in our DFT code, 7 runs (72 to 264 atoms): 56 to 663 s each on 16 vCPUs (AMD EPYC, Intel Xeon)."]}